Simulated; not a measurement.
{"formula": "La10Ru2Br15", "space_group": "P-1", "property": "magnetic ground state among collinear orders", "method": {"name": "r²SCAN+rVV10", "program": "dft", "known_error": "On insulators without a U in our tests, it told rightly whether a magnet has a net moment or is an antiferromagnet in 124 of 135, missed measured ordered moments by 0.4 μB on average, and gave an order to 9 of 22 that really have none. Its competing phases and elements may have used any of our builds. Put on one zero, their energies agreed within 0.13 meV per atom in nine of ten, but about one magnetic run in fifty ended in another state."}, "notes": ["The moments are spins alone, and a site's is that within a sphere whose radius is about 0.4 of its atom's shortest bond.", "A label such as La1 counts that element's sites, in the structure's order."], "caution": "Some of these results are doubtful; see the notes after them.", "values": {"magnetic_order": "antiferromagnetic", "kind_of_order_is_decided_in_this_method": true, "net_moment_μB_per_formula_unit": 0.0, "site_moments_μB": {"La1": [0.13, -0.13], "La3": [0.13, -0.13], "La4": [0.13, -0.13], "La5": [0.27, -0.27], "Ru": [0.19, -0.19]}, "list_of_orders": [{"order": "the ground state's order (spins opposed in all of the La5–Ru pairs at 2.88 Å, none of the La5–La5 pairs at 3.98 Å, half of the La5–Ru pairs at 5.14 Å and all at 9.18 Å)", "energy_meV_per_magnetic_atom": -60}, {"order": "spins opposed in all of the La5–Ru pairs at 2.88 Å, none of the La5–La5 pairs at 3.98 Å, half of the La5–Ru pairs at 5.14 Å and none at 9.18 Å", "energy_meV_per_magnetic_atom": -56}, {"order": "spins opposed in all of the La5–Ru pairs at 2.88 Å, none at 5.14 Å and all at 9.18 Å (0.3 μB on only half of the La)", "energy_meV_per_magnetic_atom": -48}, {"order": "parallel spins (no moment on La and 0.1 μB on Ru)", "energy_meV_per_magnetic_atom": 0}]}, "structure": {"cell": {"a": 9.618, "b": 10.253, "c": 11.318, "alpha": 91.1, "beta": 65.53, "gamma": 69.35}, "sites": [["La", "2i", 0.1915, 0.423, 0.2818], ["La", "2i", 0.261, 0.0829, 0.0502], ["La", "2i", 0.3238, 0.7367, 0.8136], ["La", "2i", 0.4073, 0.0367, 0.3367], ["La", "2i", 0.4723, 0.679, 0.0959], ["Ru", "2i", 0.4657, 0.1811, 0.127], ["Br", "1a", 0, 0, 0], ["Br", "2i", 0.065, 0.6508, 0.7642], ["Br", "2i", 0.1149, 0.2976, 0.5303], ["Br", "2i", 0.1647, 0.9365, 0.2944], ["Br", "2i", 0.2001, 0.6006, 0.0605], ["Br", "2i", 0.2972, 0.2449, 0.8164], ["Br", "2i", 0.3549, 0.8913, 0.5866], ["Br", "2i", 0.4005, 0.5447, 0.3562]], "relaxed_in": "r²SCAN+rVV10", "starting_structure": "a guess, made by putting other elements into another crystal's structure, and relaxing or resizing it with learned potentials"}, "ground_state": {"method": "r²SCAN+rVV10", "program": "dft", "energy_above_hull_meV_per_atom": 12}, "notes_on_the_results": {"notes": ["By their coarse meshes of k-points, the list's energies can be several meV off.", "Spins are opposed in all of the La5–Ru pairs at 2.88 Å and in none of the La5–La5 pairs at 3.98 Å.", "This is the lowest state found from 26 collinear starts. The list's distances and energies, per magnetic atom, are from rougher runs with fewer k-points, on one structure close to the final one. With the two compared states relaxed and with the full k-points, this state lies 45 meV per magnetic atom below parallel spins. The list leaves out further states, from −22 up. In the list, the state at 0 is a metal. The atoms that count as magnetic here are 1/5 of the La and all of the Ru.", "In r²SCAN+rVV10, a gap as narrow as this crystal's is often half the real one, or less."]}}